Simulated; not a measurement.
{"material": "Fd-3m Ag₂MoO₄(110) on P-4m2 Ga₂AsP(100) [zincblende (110)]", "family": "junctions of semiconductors and insulators", "design": {"substrate": "Ga2AsP", "film": "Ag2MoO4", "fit": 1}, "method": "One abrupt interface between two stoichiometric slabs in vacuum, at 0 K, with the film strained to the substrate. Indices are on the axes of each space group's standard setting. Each crystal was relaxed beforehand in r²SCAN+rVV10 in VASP. The learned potential PET-MAD ranked its faces and endings, and with D3 chose the arrangement, and but for magnetic metals and some other magnets set the film's thinning and inner displacements and each slab's far face, which DFT holds as they are. r²SCAN+rVV10 in our DFT code (PAW, 480 eV, dipole correction) relaxed up to 6 Å on each side of the interface, and the same atoms of each slab alone, for up to three pairs of endings. The values are those of the pair with the highest work of separation less the cost of its two cuts, which is the potential's less what the bare slabs gain in DFT. Band edges are those of the unstrained bulk crystals in HSE06, plus any spin–orbit shift from r²SCAN in VASP, lined up by the atoms' potentials in each slab's middle, and followed to the interface along any field there.", "check_against_measurements": {"summary": "The valence offsets were compared with published measurements on 103 pairs, whatever face was measured, and the conduction offsets on 40, many of them derived from measured gaps. They were 0.91 and 0.93 eV off (root mean square). Half of the valence offsets were within 0.38 eV, but 19 missed by over 1 eV, and the worst by 3.9 eV. Sorted afterwards, those with a face that is said to be made neutral by a partly filled plane, or with a warning of a field, did no better than predicting no change, and those with a gap of over 6 eV were about 1.2 eV off. The work and the dipole are unchecked. About a fifth of the library was added after this comparison: most of its magnets, ordered alloys and semimetals, every crystal of over 24 atoms, and those with Pr, Nd or a noble gas.", "properties": {"valence offset": {"bar": "missed, with a mean error in a change of 0.92 eV, against a bar of 0.35 and 1.76 for predicting no change", "least_change_taken_as_resolved": "0.95 eV"}, "conduction offset": {"bar": "missed, with a mean error in a change of 0.70 eV, against a bar of 0.35 and 1.42 for predicting no change", "least_change_taken_as_resolved": "0.95 eV"}}}, "known_limit": "Our DFT code often warns that a k-mesh, which is shifted off Γ, lacks the crystal's symmetry. For 107 bulk crystals with that warning, the HSE06 gaps were within 0.1 eV of VASP's. Its effect on the slabs is untested.", "warnings": ["Under this face, Ga₂AsP's ordered cell has planes with unlike shares of As and P, where a random alloy's are alike. So its bare levels and the values belong to this ordering and ending, and needn't be the alloy's.", "Ga₂AsP is a small ordered cell, which stands for a crystal whose mixed atoms are usually disordered. Its gap and band edges may differ from a random one's by a few tenths of an eV.", "Nothing tests how far the two crystals would react in time, or whether this interface could be grown. Other faces, endings or oxygen contents can give very different values."], "caution": "Some of these results are doubtful; see the notes after them.", "substrate": {"formula": "Ga2AsP", "space_group": "P-4m2", "lattice_lengths_A": [3.912, 3.912, 5.561], "face": "(100)", "cells_in_the_ending": 1, "outer_planes_before_relaxing": "GaP, GaAs at 2.0 Å", "on_the_relaxed_bare_face": "each element's outermost atom lies at a depth of 0.0 Å for P, 0.5 Å for Ga and 2.1 Å for As", "hse06_gap_eV": 1.76, "r2scan_rvv10_gap_without_spin_orbit_coupling_eV": 1.45, "spin_orbit_coupling_included": true, "bare_ionisation_energy_eV": 5.4, "bare_electron_affinity_eV": 3.64}, "film": {"formula": "Ag2MoO4", "space_group": "Fd-3m", "lattice_lengths_A": [9.24, 9.24, 9.24], "face": "(110)", "cells_in_the_ending": 1, "outer_planes_before_relaxing": "AgO₂, Ag₂Mo₂O₄ at 1.6 Å (the cut goes through a plane of Ag₂O₄, and leaves it partly filled, with AgO₂)", "on_the_relaxed_bare_face": "each element's outermost atom lies at a depth of 0.0 Å for O, 0.5 Å for Ag and 1.2 Å for Mo", "note": "The lattice lengths are the unstrained crystal's, and the bare levels the strained film's.", "hse06_gap_eV": 3.5, "r2scan_rvv10_gap_without_spin_orbit_coupling_eV": 2.34, "spin_orbit_coupling_included": true, "bare_ionisation_energy_eV": 7.09, "bare_electron_affinity_eV": 3.59}, "fit": "1 cell of Ag₂MoO₄(110) on 3 of Ga₂AsP(100), with [1-10] along [011], in 65.3 Å² and 156 atoms; the film is strained by +4.2% and +3.7% in the plane and −4.9% along its normal", "values": {"valence_offset_eV": -1.74, "conduction_offset_eV": -0.01, "work_of_separation_J_per_m2": 1.12, "shortest_distance_across_A": 1.92, "interface_dipole_eV": -0.06, "alignment": "between types I and II, as the two conduction edges are nearly level"}, "standard_errors": {}, "definitions": {"valence_offset_eV": "The film's valence edge less the substrate's.", "conduction_offset_eV": "The film's conduction edge less the substrate's.", "work_of_separation_J_per_m2": "The energy to part the interface into two relaxed slabs, with the film still strained.", "shortest_distance_across_A": "The shortest distance between an atom of the substrate and one of the film.", "interface_dipole_eV": "How far joining raises the film's levels against the substrate's, from where a common vacuum level puts them."}, "search": ["the learned potential PET-MAD, with D3's dispersion, relaxed 32 placings of 2 pairs of endings, and has a work of separation of 1.04 J/m² for this one", "Ga₂AsP ends, before relaxing and in one cell of its face, in GaP, GaAs at 2.0 Å", "Ag₂MoO₄ ends, before relaxing and in one cell of its face, in AgO₂, Ag₂Mo₂O₄ at 1.6 Å (the cut goes through a plane of Ag₂O₄, and leaves it partly filled, with AgO₂)", "Ga₂AsP's indices are on its ordered cell's axes, and its (100) is the (110) face of its parent zincblende"], "other_endings": ["in the same DFT with Ga₂AsP ending in GaAs, GaP at 2.0 Å, which ranks 0.10 J/m² behind: valence offset −1.70 eV, conduction offset +0.03 eV, dipole +0.00 eV and work of separation 1.02 J/m², with a bare ionisation energy of 5.38 eV for Ga₂AsP and O–Ga nearest across (its joined cell's furthest atom, of O, moved 1.48 Å; less sure, for a rearranged joined cell and a rearranged bare slab)"], "bonding": "shortest distance across 1.92 Å (O–Ga, the film's atom first); contacts within 1.17 times their covalent radii and 0.7 Å of both atoms' shortest: O–Ga 3.1 per nm² at 1.92–1.93 Å, Ag–P 3.1 per nm² at 2.32–2.46 Å", "structure": {"cell_A": [[3.912, 5.561, 0.0], [-7.824, 5.561, 0.0], [0.0, 0.0, 56.0]], "symbols": "Ga As Ga P Ga As Ga P Ga As Ga P Ga As Ga P Ga As Ga P Ga As Ga P Ga As Ga P Ga As Ga P Ga As Ga P Ga As Ga P Ga As Ga P Ga As Ga P Ga As Ga P Ga As Ga P Ga As Ga P Ga As Ga P Ga As Ga P Ga As Ga P Ag O O Ag Ag Mo Mo O O O O O O Ag Ag O O Ag Ag Mo Mo O O O O O O Ag Ag O O Ag Ag Mo Mo O O O O O O Ag Ag O O Ag Ag Mo Mo O O O O O O Ag Ag O O Ag Ag Mo Mo O O O O O O Ag Ag O O Ag Ag Mo Mo O O O O O O Ag", "substrate_atoms": 72, "positions_from_the_learned_potential_A": [[-5.87, 4.55, 7.78], [-3.91, 5.73, 7.04], [-3.91, 7.0, 9.16], [-1.95, 8.34, 9.31], [-1.95, 9.71, 11.26], [-3.91, 5.6, 11.2], [-3.91, 7.0, 13.19], [-1.96, 8.34, 13.19], [-1.96, 9.68, 15.14], [-3.91, 5.56, 15.14], [-3.91, 7.0, 17.1], [-1.96, 8.34, 17.1], [-1.96, 9.68, 19.06], [-3.91, 5.56, 19.06], [-3.91, 7.0, 21.01], [-1.96, 8.34, 21.01], [-1.96, 9.68, 22.97], [-3.91, 5.56, 22.97], [-3.93, 7.02, 24.93], [-1.96, 8.37, 24.98], [-1.96, 9.68, 27.03], [-3.92, 5.58, 26.91], [-3.96, 7.34, 28.57], [-1.88, 8.33, 29.06], [1.96, 4.55, 7.78], [0.0, 0.17, 7.04], [0.01, 1.43, 9.16], [-5.86, 8.34, 9.31], [1.96, 4.15, 11.26], [0.0, 0.04, 11.2], [0.0, 1.44, 13.19], [-5.87, 8.34, 13.19], [1.96, 4.12, 15.14], [0.0, 0.0, 15.14], [0.0, 1.44, 17.1], [-5.87, 8.34, 17.1], [1.96, 4.12, 19.06], [0.0, 0.0, 19.06], [0.0, 1.44, 21.01], [-5.87, 8.34, 21.01], [1.96, 4.12, 22.97], [0.0, 0.0, 22.97], [0.02, 1.4, 24.96], [1.95, 2.79, 24.92], [1.96, 4.08, 26.94], [-3.92, 11.11, 26.96], [0.02, 1.67, 28.73], [1.96, 2.97, 29.01], [-1.96, 4.55, 7.78], [0.0, 5.73, 7.04], [0.01, 7.0, 9.16], [-1.95, 2.78, 9.31], [-1.95, 4.15, 11.26], [0.0, 5.6, 11.2], [0.0, 7.0, 13.19], [-1.96, 2.78, 13.19], [-1.96, 4.12, 15.14], [0.0, 5.56, 15.14], [0.0, 7.0, 17.1], [-1.96, 2.78, 17.1], [-1.96, 4.12, 19.06], [0.0, 5.56, 19.06], [0.0, 7.0, 21.01], [-1.96, 2.78, 21.01], [-1.96, 4.12, 22.97], [0.0, 5.56, 22.97], [-0.01, 7.02, 24.89], [-1.96, 2.76, 24.86], [-1.98, 4.15, 26.76], [-0.0, 5.5, 26.75], [0.02, 6.99, 28.6], [-2.03, 2.82, 28.63], [-4.37, 8.3, 48.46], [-5.35, 4.95, 48.96], [-2.36, 7.4, 48.72], [-0.04, 3.39, 47.48], [2.01, 6.27, 47.35], [-6.32, 5.71, 47.81], [-1.5, 6.86, 47.31], [0.18, 7.53, 47.29], [-4.07, 10.5, 47.84], [-1.41, 5.09, 47.33], [-6.4, 7.5, 48.21], [-2.45, 7.41, 45.88], [-5.54, 5.44, 46.24], [-2.65, 3.36, 45.85], [-4.49, 8.85, 45.71], [1.31, 4.54, 45.73], [-0.31, 1.59, 45.74], [-1.42, 8.79, 44.37], [-3.7, 5.82, 44.57], [0.39, 5.11, 44.32], [0.5, 1.02, 44.28], [-5.69, 7.29, 44.18], [-1.28, 4.46, 44.36], [-3.45, 10.37, 44.18], [0.36, 6.87, 44.35], [-0.44, 1.63, 42.88], [1.29, 4.57, 42.88], [-4.46, 8.66, 42.78], [-2.51, 3.09, 42.78], [-4.58, 4.57, 42.68], [-2.39, 7.18, 42.69], [0.42, 3.1, 41.23], [2.38, 5.88, 41.23], [-5.44, 5.14, 41.23], [-1.53, 6.61, 41.23], [0.14, 7.23, 41.22], [-3.2, 10.08, 41.23], [-1.58, 4.84, 41.22], [-5.4, 6.91, 41.23], [-2.39, 7.19, 39.78], [-4.58, 4.57, 39.77], [-2.51, 3.1, 39.67], [-4.46, 8.65, 39.67], [1.29, 4.57, 39.57], [-0.43, 1.62, 39.58], [-1.53, 8.66, 38.12], [-3.49, 5.88, 38.12], [0.43, 5.14, 38.12], [0.42, 1.05, 38.12], [-5.73, 7.23, 38.12], [-1.25, 4.52, 38.12], [-3.53, 10.41, 38.12], [0.47, 6.91, 38.12], [-0.44, 1.63, 36.67], [1.29, 4.57, 36.67], [-4.46, 8.66, 36.57], [-2.51, 3.09, 36.57], [-4.58, 4.57, 36.47], [-2.39, 7.18, 36.47], [0.47, 3.14, 34.96], [2.34, 5.8, 34.96], [-5.43, 5.14, 35.01], [-1.54, 6.64, 35.01], [0.16, 7.16, 35.04], [-3.2, 10.19, 35.14], [-1.56, 4.85, 34.98], [-5.38, 6.93, 34.93], [-2.39, 7.41, 33.67], [-4.66, 4.48, 33.54], [-2.4, 3.24, 33.69], [-4.69, 8.69, 33.6], [1.41, 4.93, 32.67], [-0.35, 1.63, 33.31], [-1.47, 9.09, 31.38], [-3.58, 6.2, 32.05], [0.26, 5.88, 31.77], [0.47, 0.72, 32.02], [-5.68, 6.84, 31.85], [-1.43, 5.33, 32.13], [-3.43, 10.11, 32.33], [0.44, 7.59, 32.13], [-0.34, 0.93, 30.45], [0.44, 5.75, 30.0], [-2.2, 4.05, 30.58]], "relaxed_positions_A": [[-5.87, 4.55, 7.78], [-3.91, 5.73, 7.04], [-3.91, 7.0, 9.16], [-1.95, 8.34, 9.31], [-1.95, 9.71, 11.26], [-3.91, 5.6, 11.2], [-3.91, 7.0, 13.19], [-1.96, 8.34, 13.19], [-1.96, 9.68, 15.14], [-3.91, 5.56, 15.14], [-3.91, 7.0, 17.1], [-1.96, 8.34, 17.1], [-1.96, 9.68, 19.06], [-3.91, 5.56, 19.06], [-3.91, 7.0, 21.01], [-1.96, 8.34, 21.01], [-1.96, 9.68, 22.97], [-3.91, 5.56, 22.97], [-3.93, 7.01, 24.93], [-1.96, 8.36, 24.98], [-1.95, 9.67, 27.02], [-3.93, 5.59, 26.93], [-3.96, 7.32, 28.63], [-1.87, 8.32, 29.09], [1.96, 4.55, 7.78], [0.0, 0.17, 7.04], [0.01, 1.43, 9.16], [-5.86, 8.34, 9.31], [1.96, 4.15, 11.26], [0.0, 0.04, 11.2], [0.0, 1.44, 13.19], [-5.87, 8.34, 13.19], [1.96, 4.12, 15.14], [0.0, 0.0, 15.14], [0.0, 1.44, 17.1], [-5.87, 8.34, 17.1], [1.96, 4.12, 19.06], [0.0, 0.0, 19.06], [0.0, 1.44, 21.01], [-5.87, 8.34, 21.01], [1.96, 4.12, 22.97], [0.0, 0.0, 22.97], [0.02, 1.41, 24.95], [1.96, 2.79, 24.93], [1.98, 4.07, 26.94], [-3.91, 11.11, 26.96], [0.04, 1.68, 28.71], [1.97, 2.99, 29.04], [-1.96, 4.55, 7.78], [0.0, 5.73, 7.04], [0.01, 7.0, 9.16], [-1.95, 2.78, 9.31], [-1.95, 4.15, 11.26], [0.0, 5.6, 11.2], [0.0, 7.0, 13.19], [-1.96, 2.78, 13.19], [-1.96, 4.12, 15.14], [0.0, 5.56, 15.14], [0.0, 7.0, 17.1], [-1.96, 2.78, 17.1], [-1.96, 4.12, 19.06], [0.0, 5.56, 19.06], [0.0, 7.0, 21.01], [-1.96, 2.78, 21.01], [-1.96, 4.12, 22.97], [0.0, 5.56, 22.97], [-0.01, 7.01, 24.89], [-1.95, 2.76, 24.88], [-1.99, 4.16, 26.76], [0.0, 5.49, 26.77], [0.03, 6.98, 28.62], [-2.02, 2.82, 28.63], [-4.4, 8.32, 48.4], [-5.37, 4.97, 48.9], [-2.38, 7.42, 48.65], [-0.07, 3.41, 47.41], [1.98, 6.29, 47.29], [-6.35, 5.73, 47.74], [-1.52, 6.88, 47.25], [0.15, 7.55, 47.23], [-4.1, 10.52, 47.78], [-1.44, 5.11, 47.26], [-6.42, 7.52, 48.15], [-2.48, 7.43, 45.82], [-5.57, 5.46, 46.17], [-2.68, 3.38, 45.79], [-4.52, 8.87, 45.64], [1.28, 4.56, 45.67], [-0.34, 1.61, 45.68], [-1.44, 8.81, 44.3], [-3.73, 5.84, 44.5], [0.37, 5.13, 44.25], [0.47, 1.04, 44.22], [-5.72, 7.31, 44.12], [-1.31, 4.48, 44.3], [-3.48, 10.39, 44.12], [0.33, 6.89, 44.29], [-0.47, 1.65, 42.82], [1.26, 4.59, 42.82], [-4.49, 8.68, 42.72], [-2.54, 3.11, 42.72], [-4.61, 4.59, 42.62], [-2.42, 7.2, 42.62], [0.4, 3.12, 41.16], [2.35, 5.9, 41.16], [-5.47, 5.16, 41.16], [-1.56, 6.63, 41.16], [0.11, 7.25, 41.16], [-3.23, 10.1, 41.17], [-1.6, 4.86, 41.16], [-5.42, 6.93, 41.16], [-2.42, 7.21, 39.71], [-4.61, 4.59, 39.71], [-2.54, 3.12, 39.61], [-4.49, 8.67, 39.61], [1.26, 4.59, 39.51], [-0.46, 1.64, 39.51], [-1.56, 8.68, 38.06], [-3.52, 5.9, 38.06], [0.4, 5.16, 38.06], [0.4, 1.07, 38.06], [-5.75, 7.25, 38.05], [-1.27, 4.54, 38.06], [-3.56, 10.43, 38.05], [0.45, 6.93, 38.06], [-0.47, 1.65, 36.6], [1.26, 4.59, 36.6], [-4.49, 8.68, 36.5], [-2.54, 3.11, 36.5], [-4.61, 4.59, 36.4], [-2.42, 7.2, 36.41], [0.48, 3.2, 34.89], [2.34, 5.85, 34.86], [-5.47, 5.15, 34.95], [-1.59, 6.64, 34.94], [0.1, 7.17, 34.99], [-3.24, 10.18, 35.12], [-1.61, 4.85, 34.98], [-5.42, 6.94, 34.89], [-2.48, 7.38, 33.61], [-4.68, 4.5, 33.5], [-2.42, 3.31, 33.6], [-4.71, 8.66, 33.49], [1.44, 4.9, 32.72], [-0.33, 1.72, 33.27], [-1.43, 9.13, 31.36], [-3.55, 6.23, 31.82], [0.3, 5.86, 31.78], [0.49, 0.76, 31.99], [-5.67, 6.87, 31.82], [-1.39, 5.35, 32.16], [-3.43, 10.17, 32.35], [0.47, 7.57, 32.14], [-0.35, 0.94, 30.43], [0.49, 5.73, 30.01], [-2.15, 4.03, 30.61]], "largest_force_eV_per_A": 0.074}, "notes_on_the_results": {"warnings": ["Ag₂MoO₄'s bare levels, and so the dipole, are those of its partly filled plane, and may be far from a real surface's. So may the line-up, where the crystals hardly bond.", "The joined cell has rearranged, moving an atom of O in Ag₂MoO₄ by 1.4 Å, and another search could end elsewhere.", "Alone, the slab of Ag₂MoO₄ has rearranged, moving an atom of O by 1.4 Å. Its bare levels are that slab's, and the work is measured against it."]}, "run_times": ["structure search with the learned potential PET-MAD and D3 (156 atoms): 736 s on 16 vCPUs (AMD EPYC).", "r²SCAN+rVV10 potentials and edges of a bulk crystal in our DFT code, 2 runs (4 to 14 atoms): 7 to 8 s each on 16 vCPUs (Intel Xeon).", "HSE06 band edges of a bulk crystal in our DFT code, 2 runs (4 to 14 atoms): 6 to 13 s each on 16 vCPUs (AMD EPYC).", "r²SCAN+rVV10 relaxation of a slab in our DFT code, 5 runs (72 to 156 atoms): 90 to 909 s each on 16 vCPUs (Intel Xeon).", "r²SCAN+rVV10 single point of a slab in our DFT code, 5 runs (72 to 156 atoms): 40 to 311 s each on 16 vCPUs (AMD EPYC, Intel Xeon)."]}